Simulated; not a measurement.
{"material": "P6₃/mmc MoTe₂(0001) on P-3m1 Mg₃Nb₆O₁₁(0001)", "family": "junctions of semiconductors and insulators", "design": {"substrate": "Mg3Nb6O11", "film": "MoTe2", "fit": 1}, "method": "One abrupt interface between two stoichiometric slabs in vacuum, at 0 K, with the film strained to the substrate. Indices are on the axes of each space group's standard setting. Each crystal was relaxed beforehand in r²SCAN+rVV10 in VASP. The learned potential PET-MAD ranked its faces and endings, and with D3 chose the arrangement, and but for magnetic metals and some other magnets set the film's thinning and inner displacements and each slab's far face, which DFT holds as they are. r²SCAN+rVV10 in our DFT code (PAW, 480 eV, dipole correction) relaxed up to 6 Å on each side of the interface, and the same atoms of each slab alone, for up to three pairs of endings. The values are those of the pair with the highest work of separation less the cost of its two cuts, which is the potential's less what the bare slabs gain in DFT. Band edges are those of the unstrained bulk crystals in HSE06, plus any spin–orbit shift from r²SCAN in VASP, lined up by the atoms' potentials in each slab's middle, and followed to the interface along any field there.", "check_against_measurements": {"summary": "The valence offsets were compared with published measurements on 103 pairs, whatever face was measured, and the conduction offsets on 40, many of them derived from measured gaps. They were 0.91 and 0.93 eV off (root mean square). Half of the valence offsets were within 0.38 eV, but 19 missed by over 1 eV, and the worst by 3.9 eV. Sorted afterwards, those with a face that is said to be made neutral by a partly filled plane, or with a warning of a field, did no better than predicting no change, and those with a gap of over 6 eV were about 1.2 eV off. The work and the dipole are unchecked. About a fifth of the library was added after this comparison: most of its magnets, ordered alloys and semimetals, every crystal of over 24 atoms, and those with Pr, Nd or a noble gas.", "properties": {"valence offset": {"bar": "missed, with a mean error in a change of 0.92 eV, against a bar of 0.35 and 1.76 for predicting no change", "least_change_taken_as_resolved": "0.95 eV"}, "conduction offset": {"bar": "missed, with a mean error in a change of 0.70 eV, against a bar of 0.35 and 1.42 for predicting no change", "least_change_taken_as_resolved": "0.95 eV"}}}, "warnings": ["Nothing tests how far the two crystals would react in time, or whether this interface could be grown. Other faces, endings or oxygen contents can give very different values."], "caution": "Some of these results are doubtful; see the notes after them.", "substrate": {"formula": "Mg3Nb6O11", "space_group": "P-3m1", "lattice_lengths_A": [6.031, 6.031, 7.445], "face": "(0001)", "cells_in_the_ending": 2, "outer_planes_before_relaxing": "Mg, Mg₂ at 0.6 Å, O₈ at 1.3 Å, Nb₆ at 2.6 Å", "on_the_relaxed_bare_face": "each element's outermost atom lies at a depth of 0.0 Å for Mg, 1.2 Å for O and 2.5 Å for Nb", "hse06_gap_eV": 1.18, "r2scan_rvv10_gap_without_spin_orbit_coupling_eV": 0.48, "spin_orbit_coupling_included": true, "bare_ionisation_energy_eV": 3.72, "bare_electron_affinity_eV": 2.53}, "film": {"formula": "MoTe2", "space_group": "P6_3/mmc", "lattice_lengths_A": [3.546, 3.546, 14.239], "face": "(0001)", "cells_in_the_ending": 1, "outer_planes_before_relaxing": "Te, Mo at 1.8 Å", "on_the_relaxed_bare_face": "each element's outermost atom lies at a depth of 0.0 Å for Te and 1.8 Å for Mo", "note": "The lattice lengths are the unstrained crystal's, and the bare levels the strained film's.", "hse06_gap_eV": 1.21, "r2scan_rvv10_gap_without_spin_orbit_coupling_eV": 0.9, "spin_orbit_coupling_included": true, "bare_ionisation_energy_eV": 5.07, "bare_electron_affinity_eV": 3.86}, "fit": "6 cells of MoTe₂(0001) on 2 of Mg₃Nb₆O₁₁(0001), with [1-100] along [2-1-10], in 63.0 Å² and 192 atoms; the film is strained by −1.8% and −1.8% in the plane and +1.5% along its normal", "values": {"valence_offset_eV": -0.45, "conduction_offset_eV": -0.42, "work_of_separation_J_per_m2": 0.73, "shortest_distance_across_A": 2.92, "interface_dipole_eV": 0.9, "alignment": "staggered (type II), with the lower conduction edge in MoTe₂ and the higher valence edge in Mg₃Nb₆O₁₁"}, "standard_errors": {}, "definitions": {"valence_offset_eV": "The film's valence edge less the substrate's.", "conduction_offset_eV": "The film's conduction edge less the substrate's.", "work_of_separation_J_per_m2": "The energy to part the interface into two relaxed slabs, with the film still strained.", "shortest_distance_across_A": "The shortest distance between an atom of the substrate and one of the film.", "interface_dipole_eV": "How far joining raises the film's levels against the substrate's, from where a common vacuum level puts them."}, "search": ["the learned potential PET-MAD, with D3's dispersion, relaxed 32 placings, and has a work of separation of 0.89 J/m² for this one", "Mg₃Nb₆O₁₁(0001) is made neutral by a partly filled outer plane, and ends, before relaxing and in 2 cells of its face, in Mg, Mg₂ at 0.6 Å, O₈ at 1.3 Å, Nb₆ at 2.6 Å", "MoTe₂ ends, before relaxing and in one cell of its face, in Te, Mo at 1.8 Å"], "other_endings": [], "bonding": "shortest distance across 2.92 Å (Te–Mg, the film's atom first); contacts within 1.17 times their covalent radii and 0.7 Å of both atoms' shortest: Te–Mg 4.8 per nm² at 2.92–3.14 Å", "structure": {"cell_A": [[-3.016, 5.223, 0.0], [-9.047, -5.223, 0.0], [0.0, 0.0, 64.0]], "symbols": "Mg Mg Mg O O O O O O O O Nb Nb Nb Nb Nb Nb O O O O O O Nb Nb Nb Nb Nb Nb O O O O O O O O Mg Mg Mg Mg Mg Mg O O O O O O O O Nb Nb Nb Nb Nb Nb O O O O O O Nb Nb Nb Nb Nb Nb O O O O O O O O Mg Mg Mg Mg Mg Mg O O O O O O O O Nb Nb Nb Nb Nb Nb O O O O O O Nb Nb Nb Nb Nb Nb O O O O O O O O Mg Mg Mg Te Mo Te Te Mo Te Te Mo Te Te Mo Te Te Mo Te Te Mo Te Te Mo Te Te Mo Te Te Mo Te Te Mo Te Te Mo Te Te Mo Te Te Mo Te Te Mo Te Te Mo Te Te Mo Te Te Mo Te Te Mo Te Te Mo Te Te Mo Te Te Mo Te Te Mo Te Te Mo Te Te Mo Te", "substrate_atoms": 120, "positions_from_the_learned_potential_A": [[-12.02, 0.02, 7.22], [-2.99, -1.72, 8.19], [-9.07, -1.75, 8.1], [-6.02, 1.68, 8.59], [-4.37, 4.44, 8.44], [-4.57, -0.83, 8.59], [-9.04, -3.62, 8.48], [-7.51, -0.85, 8.61], [-10.67, -0.8, 8.48], [-2.99, 1.76, 8.79], [-6.05, -3.49, 8.78], [-3.01, 3.61, 9.84], [-4.63, 0.81, 9.77], [-1.4, 0.81, 9.84], [-6.03, -1.61, 9.77], [-7.64, -4.41, 9.85], [-7.42, 0.81, 9.76], [-10.53, -2.6, 10.95], [-4.54, 2.63, 10.95], [-3.01, -0.02, 10.95], [-4.52, -2.61, 10.96], [-7.56, -2.61, 10.96], [-9.05, -0.01, 10.96], [-6.03, 1.6, 12.1], [-4.41, 4.42, 12.11], [-4.64, -0.81, 12.1], [-9.04, -3.61, 12.11], [-7.42, -0.8, 12.1], [-10.67, -0.8, 12.11], [-6.03, 3.48, 13.29], [-9.05, -1.74, 13.29], [-3.02, 3.59, 13.4], [-4.62, 0.82, 13.4], [-1.41, 0.82, 13.4], [-6.03, -1.63, 13.4], [-10.65, 0.82, 13.4], [-7.44, 0.82, 13.4], [-3.02, 1.74, 14.12], [-6.03, -3.48, 14.12], [0.0, 0.0, 14.68], [-6.03, 0.0, 14.68], [-6.03, 3.48, 15.25], [-9.05, -1.74, 15.25], [-6.03, 1.63, 15.97], [-4.43, 4.41, 15.97], [-4.62, -0.82, 15.97], [-9.05, -3.59, 15.97], [-7.44, -0.82, 15.97], [-10.65, -0.82, 15.97], [-3.02, 1.74, 16.08], [-6.03, -3.48, 16.08], [-3.02, 3.61, 17.27], [-4.63, 0.81, 17.27], [-1.4, 0.81, 17.27], [-6.03, -1.61, 17.27], [-10.66, 0.81, 17.27], [-7.43, 0.81, 17.27], [-1.51, 2.61, 18.41], [-4.52, 2.61, 18.41], [-3.02, -0.0, 18.41], [-4.52, -2.61, 18.41], [-7.54, -2.61, 18.41], [-9.05, -0.0, 18.41], [-6.03, 1.61, 19.55], [-1.4, -0.81, 19.55], [-4.63, -0.81, 19.55], [-9.05, -3.61, 19.55], [-7.43, -0.81, 19.55], [-10.66, -0.81, 19.55], [-6.03, 3.48, 20.74], [-9.05, -1.74, 20.74], [-3.02, 3.59, 20.85], [-4.62, 0.82, 20.85], [-1.41, 0.82, 20.85], [-6.03, -1.63, 20.85], [-10.65, 0.82, 20.85], [-7.44, 0.82, 20.85], [-3.02, 1.74, 21.56], [-6.03, -3.48, 21.56], [0.0, 0.0, 22.13], [-6.03, 0.0, 22.13], [-6.03, 3.48, 22.7], [-9.05, -1.74, 22.7], [-6.03, 1.63, 23.41], [-4.43, 4.41, 23.41], [-4.62, -0.82, 23.41], [-9.05, -3.59, 23.41], [-7.44, -0.82, 23.41], [-10.65, -0.82, 23.41], [-3.02, 1.74, 23.52], [-6.03, -3.48, 23.52], [-3.01, 3.62, 24.73], [-4.63, 0.81, 24.7], [-1.39, 0.8, 24.72], [-6.03, -1.61, 24.71], [-7.66, -4.42, 24.72], [-7.43, 0.8, 24.7], [-10.55, -2.61, 25.83], [-4.54, 2.61, 25.83], [-3.02, -0.01, 25.83], [-4.54, -2.62, 25.84], [-7.54, -2.61, 25.83], [-9.05, -0.0, 25.83], [-6.03, 1.63, 26.97], [-4.41, 4.41, 27.07], [-4.62, -0.81, 26.98], [-9.06, -3.61, 27.08], [-7.45, -0.82, 26.97], [-10.67, -0.81, 27.07], [-3.04, -1.76, 28.04], [-9.03, -1.73, 28.07], [-3.02, 3.5, 28.2], [-4.65, 0.82, 28.31], [-1.5, 0.85, 28.2], [-6.01, -1.61, 28.31], [-7.54, -4.34, 28.16], [-7.44, 0.8, 28.3], [-3.03, 1.73, 28.96], [-6.02, -3.47, 28.93], [-6.06, 0.01, 29.5], [-2.22, 0.16, 56.78], [-1.21, 1.9, 54.96], [-2.22, 0.16, 53.15], [-1.22, 1.91, 49.64], [-2.22, 0.17, 47.82], [-1.22, 1.91, 46.0], [-2.22, 0.17, 42.41], [-1.22, 1.91, 40.6], [-2.22, 0.17, 38.78], [-1.19, 1.93, 35.25], [-2.16, 0.18, 33.44], [-1.21, 1.92, 31.61], [-5.23, -1.58, 56.78], [-4.23, 0.16, 54.96], [-5.23, -1.58, 53.15], [-4.23, 0.17, 49.64], [-5.24, -1.57, 47.82], [-4.23, 0.17, 46.0], [-5.24, -1.58, 42.41], [-4.23, 0.16, 40.6], [-5.23, -1.58, 38.78], [-4.2, 0.2, 35.24], [-5.22, -1.57, 33.46], [-4.19, 0.2, 31.69], [-5.23, 1.9, 56.78], [-4.23, 3.64, 54.96], [-5.23, 1.9, 53.15], [-4.23, 3.65, 49.64], [-5.24, 1.91, 47.82], [-4.23, 3.65, 46.0], [-5.24, 1.91, 42.41], [-4.23, 3.65, 40.6], [-5.23, 1.91, 38.78], [-4.2, 3.67, 35.26], [-5.23, 1.97, 33.45], [-4.2, 3.66, 31.59], [-8.25, -3.32, 56.78], [-7.24, -1.58, 54.96], [-8.25, -3.32, 53.15], [-7.25, -1.58, 49.64], [-8.25, -3.31, 47.82], [-7.25, -1.57, 46.0], [-8.25, -3.32, 42.41], [-7.25, -1.58, 40.6], [-8.25, -3.32, 38.78], [-7.24, -1.56, 35.24], [-8.24, -3.32, 33.43], [-7.24, -1.55, 31.66], [-8.25, 0.16, 56.78], [-7.24, 1.9, 54.96], [-8.25, 0.16, 53.15], [-7.25, 1.91, 49.64], [-8.25, 0.17, 47.82], [-7.25, 1.91, 46.0], [-8.25, 0.17, 42.41], [-7.25, 1.91, 40.6], [-8.25, 0.17, 38.78], [-7.23, 1.93, 35.28], [-8.25, 0.22, 33.44], [-7.24, 1.94, 31.61], [-2.22, 3.64, 56.78], [-10.26, 0.16, 54.96], [-2.22, 3.64, 53.15], [-10.26, 0.17, 49.64], [-2.22, 3.65, 47.82], [-10.26, 0.17, 46.0], [-2.22, 3.65, 42.41], [-10.26, 0.16, 40.6], [-2.22, 3.65, 38.78], [-10.25, 0.18, 35.25], [-2.21, 3.67, 33.42], [-10.24, 0.18, 31.6]], "relaxed_positions_A": [[-12.02, 0.02, 7.22], [-2.99, -1.72, 8.19], [-9.07, -1.75, 8.1], [-6.02, 1.68, 8.59], [-4.37, 4.44, 8.44], [-4.57, -0.83, 8.59], [-9.04, -3.62, 8.48], [-7.51, -0.85, 8.61], [-10.67, -0.8, 8.48], [-2.99, 1.76, 8.79], [-6.05, -3.49, 8.78], [-3.01, 3.61, 9.84], [-4.63, 0.81, 9.77], [-1.4, 0.81, 9.84], [-6.03, -1.61, 9.77], [-7.64, -4.41, 9.85], [-7.42, 0.81, 9.76], [-10.53, -2.6, 10.95], [-4.54, 2.63, 10.95], [-3.01, -0.02, 10.95], [-4.52, -2.61, 10.96], [-7.56, -2.61, 10.96], [-9.05, -0.01, 10.96], [-6.03, 1.6, 12.1], [-4.41, 4.42, 12.11], [-4.64, -0.81, 12.1], [-9.04, -3.61, 12.11], [-7.42, -0.8, 12.1], [-10.67, -0.8, 12.11], [-6.03, 3.48, 13.29], [-9.05, -1.74, 13.29], [-3.02, 3.59, 13.4], [-4.62, 0.82, 13.4], [-1.41, 0.82, 13.4], [-6.03, -1.63, 13.4], [-10.65, 0.82, 13.4], [-7.44, 0.82, 13.4], [-3.02, 1.74, 14.12], [-6.03, -3.48, 14.12], [0.0, 0.0, 14.68], [-6.03, 0.0, 14.68], [-6.03, 3.48, 15.25], [-9.05, -1.74, 15.25], [-6.03, 1.63, 15.97], [-4.43, 4.41, 15.97], [-4.62, -0.82, 15.97], [-9.05, -3.59, 15.97], [-7.44, -0.82, 15.97], [-10.65, -0.82, 15.97], [-3.02, 1.74, 16.08], [-6.03, -3.48, 16.08], [-3.02, 3.61, 17.27], [-4.63, 0.81, 17.27], [-1.4, 0.81, 17.27], [-6.03, -1.61, 17.27], [-10.66, 0.81, 17.27], [-7.43, 0.81, 17.27], [-1.51, 2.61, 18.41], [-4.52, 2.61, 18.41], [-3.02, 0.0, 18.41], [-4.52, -2.61, 18.41], [-7.54, -2.61, 18.41], [-9.05, 0.0, 18.41], [-6.03, 1.61, 19.55], [-1.4, -0.81, 19.55], [-4.63, -0.81, 19.55], [-9.05, -3.61, 19.55], [-7.43, -0.81, 19.55], [-10.66, -0.81, 19.55], [-6.03, 3.48, 20.74], [-9.05, -1.74, 20.74], [-3.02, 3.59, 20.85], [-4.62, 0.82, 20.85], [-1.41, 0.82, 20.85], [-6.03, -1.63, 20.85], [-10.65, 0.82, 20.85], [-7.44, 0.82, 20.85], [-3.02, 1.74, 21.56], [-6.03, -3.48, 21.56], [0.0, 0.0, 22.13], [-6.03, 0.0, 22.13], [-6.03, 3.48, 22.7], [-9.05, -1.74, 22.7], [-6.03, 1.63, 23.41], [-4.43, 4.41, 23.41], [-4.62, -0.82, 23.41], [-9.05, -3.59, 23.41], [-7.44, -0.82, 23.41], [-10.65, -0.82, 23.41], [-3.02, 1.74, 23.52], [-6.03, -3.48, 23.52], [-3.01, 3.61, 24.72], [-4.62, 0.81, 24.71], [-1.39, 0.81, 24.72], [-6.04, -1.62, 24.71], [-7.65, -4.42, 24.71], [-7.44, 0.8, 24.71], [-10.56, -2.61, 25.82], [-4.54, 2.6, 25.83], [-3.03, -0.01, 25.83], [-4.54, -2.62, 25.85], [-7.53, -2.61, 25.83], [-9.04, 0.0, 25.83], [-6.04, 1.63, 26.97], [-4.43, 4.4, 27.07], [-4.62, -0.81, 26.98], [-9.07, -3.62, 27.05], [-7.47, -0.84, 26.97], [-10.68, -0.81, 27.05], [-3.05, -1.76, 28.05], [-9.05, -1.75, 28.05], [-3.03, 3.5, 28.19], [-4.66, 0.81, 28.32], [-1.51, 0.83, 28.19], [-6.03, -1.61, 28.32], [-7.56, -4.36, 28.17], [-7.44, 0.79, 28.31], [-3.03, 1.73, 28.9], [-6.02, -3.48, 28.84], [-6.06, 0.0, 29.5], [-2.2, 0.18, 56.84], [-1.2, 1.92, 55.03], [-2.2, 0.18, 53.22], [-1.2, 1.93, 49.71], [-2.2, 0.19, 47.89], [-1.2, 1.93, 46.07], [-2.2, 0.19, 42.48], [-1.2, 1.93, 40.67], [-2.2, 0.19, 38.85], [-1.21, 1.93, 35.34], [-2.16, 0.16, 33.52], [-1.22, 1.92, 31.67], [-5.22, -1.56, 56.84], [-4.21, 0.18, 55.03], [-5.22, -1.56, 53.22], [-4.22, 0.19, 49.71], [-5.22, -1.55, 47.89], [-4.22, 0.19, 46.07], [-5.22, -1.55, 42.48], [-4.22, 0.19, 40.67], [-5.22, -1.55, 38.85], [-4.21, 0.2, 35.32], [-5.23, -1.59, 33.54], [-4.22, 0.2, 31.76], [-5.22, 1.92, 56.84], [-4.21, 3.66, 55.03], [-5.22, 1.92, 53.22], [-4.22, 3.67, 49.71], [-5.22, 1.93, 47.89], [-4.22, 3.67, 46.07], [-5.22, 1.93, 42.48], [-4.22, 3.67, 40.67], [-5.22, 1.93, 38.85], [-4.2, 3.68, 35.36], [-5.25, 1.99, 33.53], [-4.21, 3.66, 31.66], [-8.23, -3.3, 56.84], [-7.23, -1.56, 55.03], [-8.23, -3.3, 53.22], [-7.23, -1.55, 49.71], [-8.24, -3.29, 47.89], [-7.23, -1.55, 46.07], [-8.24, -3.3, 42.48], [-7.23, -1.55, 40.67], [-8.24, -3.29, 38.85], [-7.24, -1.56, 35.35], [-8.26, -3.29, 33.51], [-7.23, -1.54, 31.72], [-8.23, 0.18, 56.84], [-7.23, 1.92, 55.03], [-8.23, 0.18, 53.22], [-7.23, 1.93, 49.71], [-8.24, 0.19, 47.89], [-7.23, 1.93, 46.07], [-8.24, 0.19, 42.48], [-7.23, 1.93, 40.67], [-8.24, 0.19, 38.85], [-7.23, 1.92, 35.38], [-8.23, 0.21, 33.53], [-7.24, 1.92, 31.68], [-2.2, 3.66, 56.84], [-10.25, 0.18, 55.03], [-2.2, 3.66, 53.22], [-10.25, 0.19, 49.71], [-2.2, 3.67, 47.89], [-10.25, 0.19, 46.07], [-2.2, 3.67, 42.48], [-10.25, 0.19, 40.67], [-2.2, 3.67, 38.85], [-10.26, 0.19, 35.33], [-2.22, 3.66, 33.5], [-10.24, 0.2, 31.7]], "largest_force_eV_per_A": 0.089}, "notes_on_the_results": {"warnings": ["Alone, the slab of Mg₃Nb₆O₁₁ has states deep in its gap, as a face that isn't fully reconstructed does. Its bare levels, the dipole and the work may therefore be far from a real surface's, and so may the line-up where the crystals hardly bond.", "The joined cell has next to no gap in r²SCAN, so the offsets depend on how the states there are filled."]}, "run_times": ["structure search with the learned potential PET-MAD and D3 (192 atoms): 207 s on 16 vCPUs (AMD EPYC).", "r²SCAN+rVV10 potentials and edges of a bulk crystal in our DFT code, 2 runs (6 to 20 atoms): 4 to 6 s each on 16 vCPUs (AMD EPYC).", "HSE06 band edges of a bulk crystal in our DFT code, 2 runs (6 to 20 atoms): 12 to 31 s each on 16 vCPUs (AMD EPYC, Intel Xeon).", "r²SCAN+rVV10 relaxation of a slab in our DFT code, 3 runs (72 to 192 atoms): 56 to 2,588 s each on 16 vCPUs (AMD EPYC, Intel Xeon).", "r²SCAN+rVV10 single point of a slab in our DFT code, 3 runs (72 to 192 atoms): 36 to 560 s each on 16 vCPUs (AMD EPYC, Intel Xeon)."]}